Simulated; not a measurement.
{"formula": "Zr2Mn2C3", "space_group": "C2/m", "property": "orbital make-up of the electronic states", "method": {"name": "r²SCAN, with Löwdin's projections of the states", "program": "our DFT code", "known_error": "In our tests on 61 crystals, our DFT code and VASP agreed within 0.05 eV on a centre and 1 point on a share nine times in ten, but another choice of orbitals often changes a share by 10 to 60% of itself, and typically moves a centre by 0.1 eV, or by 0.3 for an early metal's d and 0.7 for a metal's p."}, "notes": ["Our DFT code projects the states on free atoms' orbitals, made orthogonal by Löwdin's method, and our own script averages over energy, so counts and shares are approximate.", "A shell's centre is the mean energy of the middle 80% of its filled states, over all its element's atoms, and its marks are the means around their 10% and 90% points. Its count includes its share of the bonds, so a formally empty shell has one too.", "Energies are from the Fermi level, and states are counted down to −12 eV, or −17 for Zr 4d and C 2p. A shell may have gaps between its marks, so its centre is a mean and needn't be a level. Weight in a distant band can pull a mark far out, and the centre too.", "Densities of states are of both spins, and are converged to about 5%, except beside narrow peaks and in dips. Those at the Fermi level are averaged over about 0.1 eV, so beside a steep edge they take in its tail.", "The rest of the states lies in shells that aren't named, such as most elements' outer s, or in no orbital, as between the atoms. Most metals' empty p shells aren't projected on, so their neighbours' counts and shares take in part of that weight.", "The remaining notes are on the crystal's structure and ground state.", "r²SCAN can give a metal moments that are too large, or that the real one lacks, and can choose the wrong order."], "caution": "The crystal's structure or ground state is in some doubt; see the notes after the results.", "values": {"filled_shells": {"Zr 4d": {"electrons_per_atom": 2.9, "centre_eV": null, "lower_mark_eV": null, "upper_mark_eV": -0.9}, "Mn 3d": {"electrons_per_atom": 5.6, "centre_eV": -2.91, "lower_mark_eV": -5.3, "upper_mark_eV": -0.9}, "C 2p": {"electrons_per_atom": 3.4, "centre_eV": -3.62, "lower_mark_eV": -5.5, "upper_mark_eV": -1.3}}, "states_at_the_fermi_level_per_eV_per_atom": 0.095, "mean_states_per_eV_per_atom_in_ranges_from_the_fermi_level": {"−1.5 to 0 eV": 0.5, "−0.3 to 0 eV": 0.21, "0 to 0.3 eV": 0.2, "0 to 1.5 eV": 0.42}, "shares_at_the_fermi_level_percent": {"Mn 3d": 47, "Zr 4d": 27, "C 2p": 19, "the rest": 6}, "states_at_the_fermi_level_per_eV_per_atom_of_its_element": {"Zr 4d": 0.091, "Mn 3d": 0.16, "C 2p": 0.042}}, "structure": {"cell": {"a": 10.776, "b": 3.199, "c": 5.244, "beta": 108.25}, "sites": [["Zr", "4i", 0.3863, 0, 0.157], ["Mn", "4i", 0.1484, 0, 0.3417], ["C", "2a", 0, 0, 0], ["C", "4i", 0.2462, 0, 0.7353]], "relaxed_in": "r²SCAN", "starting_structure": "a guess, made by putting other elements into a known structure and scaling its cell"}, "ground_state": {"method": "r²SCAN", "program": "our DFT code", "energy_above_hull_meV_per_atom": 64, "magnetic_order": "antiferromagnetic"}, "notes_on_the_results": {"notes": ["Part of Zr 4d lies far down, among the s bands, which pull its lower mark down to −9.3 eV, and can pull its centre too, which comes out at −3.42 eV, so neither is given as a value.", "Within 1.5 eV of the Fermi level the density of states, per eV and atom and averaged over about 0.1 eV, is highest (0.89) at the lower end of that range. Within 1.5 eV of the Fermi level it is lowest (0.089) at +0.05 eV.", "The remaining notes are on the crystal's structure and ground state.", "In its magnetic order, a distortion strains the crystal by up to 0.6% and shifts atoms by up to 0.05 Å, which is averaged out in the structure that is given."]}, "run_times": {"this_property": ["Our DFT code, r²SCAN single point with density of states (14 atoms, 294 k-points, 1,859-point k-mesh for the density of states, spin-polarised): 1.7 min on 16 vCPUs (AMD EPYC)."]}}